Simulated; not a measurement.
{"material": "Fm-3m ZrB₁₂(110) on Fd-3m Lu₂Ti₂O₇(110)", "family": "metals on semiconductors and insulators", "design": {"substrate": "Lu2Ti2O7", "film": "ZrB12", "fit": 1}, "method": "One abrupt interface between two stoichiometric slabs in vacuum, at 0 K, with the film strained to the substrate. Indices are on the axes of each space group's standard setting. Each crystal was relaxed beforehand in r²SCAN+rVV10 in VASP. The learned potential PET-MAD ranked its faces and endings, and with D3 chose the arrangement, and but for magnetic metals and some other magnets set the film's thinning and inner displacements and each slab's far face, which DFT holds as they are. r²SCAN+rVV10 in our DFT code (PAW, 480 eV, dipole correction) relaxed up to 6 Å on each side of the interface, and the same atoms of each slab alone, for up to three pairs of endings. The values are those of the pair with the highest work of separation less the cost of its two cuts, which is the potential's less what the bare slabs gain in DFT. Band edges are those of the unstrained bulk crystals in HSE06, plus any spin–orbit shift from r²SCAN in VASP, lined up by the atoms' potentials in each slab's middle, and followed to the interface along any field there.", "check_against_measurements": {"summary": "The barriers were compared with published measurements on 249 pairs, whatever face was measured and with a pair's two barriers related by its measured gap, and were 0.45 eV off for electrons and 0.53 for holes (root mean square), with the largest misses on wide gaps. Their differences between two substrates under one metal beat predicting none, though for electrons only narrowly without the gaps of over 5 eV, but those between two metals on one substrate didn't: they were 0.44 eV off against 0.38, though 70% of those measured at 0.2 eV or more had the right sign. The works were compared with those of 62 pairs, mostly from liquid drops on ceramics or glass and then raised by 28% (the median by which the solid metals' calculated surface energies exceed their liquids' measured surface tensions), and were 0.76 J/m² too high on average, most of all on nitrides, SiC and diamond, and their differences were worse than predicting none (1.04 against 0.54 J/m²). The dipole is unchecked. Where two metals' barriers were calculated to differ by 0.65 eV or more, the measured difference was typically a third of that, so a ranking of metals is the calculation's, and may not hold in real contacts. The 25 electron barriers that were calculated at 0.6 eV or less, with 1.5 eV or more for holes, were 0.5 eV too low on average. About a fifth of the library was added after this comparison: most of its magnets, ordered alloys and semimetals, every crystal of over 24 atoms, and those with Pr, Nd or a noble gas. Eleven electron barriers with those metals, seven of them Cr's, were then 0.77 eV off, or 0.43 without Cr on BN, which was 2.2 eV too low. Three more were stopped unfinished.", "properties": {"electron barrier": {"bar": "missed, with an error in a change of substrate of 0.63 eV, against a bar of 0.40 and 1.31 for predicting no change", "least_change_taken_as_resolved": "0.65 eV"}, "hole barrier": {"bar": "missed, with an error in a change of substrate of 0.80 eV, against a bar of 0.40 and 1.71 for predicting no change", "least_change_taken_as_resolved": "0.8 eV"}}, "failed": {"a barrier's change between two metals on one substrate": "an error of 0.44 eV, against a bar of 0.40 and 0.38 for predicting no change", "work of separation": "an error in a change of 1.04 J/m², against a bar of 0.45 and 0.54 for predicting no change"}}, "known_limit": "Against measurements of liquid metals on crystals with a gap, this method's works of separation did worse than predicting no change. They are those of ideal, clean faces, and can be many times the measured ones, above all on diamond, SiC and nitrides. Where our DFT code holds a lanthanide's 4f shell in the core, it uses pslibrary's PAW files with an added f projector. That projector was set by agreement with VASP, so a repeat in VASP isn't wholly independent.", "warnings": ["The 4f electrons of Lu are held in the core, as for a trivalent atom, by pslibrary's PAW files with an added f projector that was set by agreement with VASP.", "Nothing tests how far the two crystals would react in time, or whether this interface could be grown. Other faces, endings or oxygen contents can give very different values."], "caution": "Some of these results are doubtful; see the notes after them.", "substrate": {"formula": "Lu2Ti2O7", "space_group": "Fd-3m", "lattice_lengths_A": [9.937, 9.937, 9.937], "face": "(110)", "cells_in_the_ending": 1, "outer_planes_before_relaxing": "LuTiO₂, O₂ at 0.6 Å, Lu₂Ti₂O₆ at 2.0 Å (the cut goes through a plane of Lu₂Ti₂O₄, and leaves it partly filled, with LuTiO₂)", "on_the_relaxed_bare_face": "each element's outermost atom lies at a depth of 0.0 Å for O, 0.3 Å for Ti and 0.3 Å for Lu", "hse06_gap_eV": 4.27, "r2scan_rvv10_gap_without_spin_orbit_coupling_eV": 3.05, "spin_orbit_coupling_included": true, "bare_ionisation_energy_eV": 7.09, "bare_electron_affinity_eV": 2.82}, "film": {"formula": "ZrB12", "space_group": "Fm-3m", "lattice_lengths_A": [7.388, 7.388, 7.388], "face": "(110)", "cells_in_the_ending": 1, "outer_planes_before_relaxing": "B₅, ZrB₂ at 0.9 Å, B₅ at 1.8 Å, B₅ at 2.6 Å", "on_the_relaxed_bare_face": "each element's outermost atom lies at a depth of 0.0 Å for B and 1.8 Å for Zr", "note": "The lattice lengths are the unstrained crystal's, and the bare levels the strained film's.", "bare_work_function_eV": 4.34}, "fit": "2 cells of ZrB₁₂(110) on 1 of Lu₂Ti₂O₇(110), with [001] along [1-10], in 69.8 Å² and 236 atoms; the film is strained by −4.9% and −4.9% in the plane and +1.1% along its normal", "values": {"electron_barrier_eV": 0.43, "hole_barrier_eV": 3.84, "work_of_separation_J_per_m2": 1.45, "shortest_distance_across_A": 1.38, "interface_dipole_eV": 1.1}, "standard_errors": {"work_of_separation_J_per_m2": 0.26, "electron_barrier_eV": 0.2, "hole_barrier_eV": 0.2, "interface_dipole_eV": 0.4, "shortest_distance_across_A": 0.02}, "definitions": {"electron_barrier_eV": "The substrate's conduction edge less the Fermi level.", "hole_barrier_eV": "The Fermi level less the substrate's valence edge.", "work_of_separation_J_per_m2": "The energy to part the interface into two relaxed slabs, with the film still strained.", "shortest_distance_across_A": "The shortest distance between an atom of the substrate and one of the film.", "interface_dipole_eV": "How far joining raises the film's levels against the substrate's, from where a common vacuum level puts them.", "standard_errors": "Rough allowances for tied endings, a field in a slab, charge in r²SCAN's bands or a semimetal's gap on the k-mesh. They aren't statistical, and leave out the method's own error."}, "search": ["the learned potential PET-MAD, with D3's dispersion, relaxed 30 placings of 3 pairs of endings, and has a work of separation of 1.39 J/m² for this one", "Lu₂Ti₂O₇ ends, before relaxing and in one cell of its face, in LuTiO₂, O₂ at 0.6 Å, Lu₂Ti₂O₆ at 2.0 Å (the cut goes through a plane of Lu₂Ti₂O₄, and leaves it partly filled, with LuTiO₂)", "ZrB₁₂ ends, before relaxing and in one cell of its face, in B₅, ZrB₂ at 0.9 Å, B₅ at 1.8 Å, B₅ at 2.6 Å"], "other_endings": ["in the same DFT with ZrB₁₂ ending in ZrB₂, B₅ at 0.9 Å, B₅ at 1.7 Å, ZrB₂ at 2.6 Å, which ranks 0.25 J/m² behind: electron barrier 0.47 eV, hole barrier 3.80 eV, dipole +0.40 eV and work of separation 1.97 J/m², with a bare work function of 3.68 eV for ZrB₁₂ and B–O nearest across (its joined cell's furthest atom, of O, moved 0.68 Å; less sure, for charge in r²SCAN's own bands and an unsettled relaxation)", "in the same DFT with ZrB₁₂ ending in B₅, B₅ at 0.9 Å, ZrB₂ at 1.8 Å, B₅ at 2.6 Å, which ranks 0.41 J/m² behind: electron barrier 0.46 eV, hole barrier 3.81 eV, dipole +2.25 eV and work of separation 1.51 J/m², with a bare work function of 5.53 eV for ZrB₁₂ and B–O nearest across (its joined cell's furthest atom, of B, moved 1.05 Å; less sure, for charge in r²SCAN's own bands and the start of a reaction or of mixing)", "another pair of endings ties with the first, in this ranking or in the potential's alone, so its values could have come first"], "bonding": "shortest distance across 1.38 Å (B–O, the film's atom first); contacts within 1.17 times their covalent radii and 0.7 Å of both atoms' shortest: B–O 4.3 per nm² at 1.38–1.42 Å, B–Ti 1.4 per nm² at 2.15 Å, B–Lu 4.3 per nm² at 2.64–3.08 Å", "structure": {"cell_A": [[7.027, 0.0, 0.0], [0.0, 9.937, 0.0], [0.0, 0.0, 48.0]], "symbols": "O O Lu Ti O O Lu Lu Ti Ti O O O O O O O O O O Lu Lu Ti Ti O O O O Lu Lu Ti Ti O O O O O O O O O O Lu Lu Ti Ti O O O O Lu Lu Ti Ti O O O O O O O O O O Lu Lu Ti Ti O O O O Lu Lu Ti Ti O O O O O O O O O O Lu Lu Ti Ti O O O O Lu Lu Ti Ti O O O O O O O O O O Lu Lu Ti Ti O O O O Lu Lu Ti Ti O O O O O O O O Lu Ti O O B B B B B Zr B B B B B B B B B B B B Zr B B B B B B B B B B B B Zr B B B B B B B B B B B B Zr B B B B B B B B B B B B Zr B B B B B B B B B B B B Zr B B B B B B B B B B B B Zr B B B B B B B B B B B B Zr B B B B B B B", "substrate_atoms": 132, "positions_from_the_learned_potential_A": [[1.92, 7.41, 7.13], [5.1, 7.41, 7.13], [7.02, 8.84, 7.46], [3.51, 8.39, 7.43], [4.9, 9.9, 7.6], [2.13, 9.89, 7.6], [5.26, 6.29, 9.11], [1.76, 6.29, 9.11], [5.19, 1.1, 9.05], [1.84, 1.09, 9.05], [7.02, 7.7, 9.17], [3.51, 5.11, 9.07], [3.51, 1.99, 8.94], [0.0, 0.98, 8.57], [3.51, 7.9, 9.15], [7.02, 4.83, 8.95], [5.1, 9.93, 10.49], [5.56, 2.56, 10.38], [1.47, 2.56, 10.37], [1.92, 9.93, 10.5], [3.51, 3.63, 10.53], [0.0, 8.56, 11.08], [3.51, 8.68, 10.97], [7.03, 3.84, 10.51], [2.08, 7.5, 11.21], [1.42, 5.02, 11.14], [5.6, 5.02, 11.14], [4.95, 7.5, 11.21], [1.7, 1.4, 12.58], [5.33, 1.4, 12.58], [1.77, 6.14, 12.62], [5.27, 6.14, 12.62], [3.51, 2.57, 12.52], [7.02, 0.06, 12.65], [0.0, 7.04, 12.64], [3.51, 5.46, 12.65], [7.03, 2.93, 12.57], [3.51, 9.61, 12.56], [1.47, 4.97, 14.08], [2.05, 7.45, 14.08], [4.98, 7.45, 14.08], [5.56, 4.97, 14.08], [0.0, 8.69, 14.37], [3.51, 3.73, 14.37], [0.0, 3.73, 14.37], [3.51, 8.69, 14.37], [5.56, 2.48, 14.66], [4.98, 0.0, 14.66], [2.05, 0.0, 14.66], [1.47, 2.48, 14.66], [5.27, 6.21, 16.13], [1.76, 6.21, 16.13], [5.27, 1.24, 16.13], [1.76, 1.24, 16.13], [0.0, 7.45, 16.13], [3.51, 4.97, 16.13], [3.51, 2.08, 16.13], [0.0, 0.41, 16.13], [3.51, 7.86, 16.13], [0.0, 4.56, 16.13], [4.98, 0.0, 17.59], [5.56, 2.48, 17.59], [1.47, 2.48, 17.59], [2.05, 0.0, 17.59], [3.51, 3.73, 17.88], [0.0, 8.69, 17.88], [3.51, 8.69, 17.88], [0.0, 3.73, 17.88], [2.05, 7.45, 18.17], [1.47, 4.97, 18.17], [5.56, 4.97, 18.17], [4.98, 7.45, 18.17], [1.76, 1.24, 19.64], [5.27, 1.24, 19.64], [1.76, 6.21, 19.64], [5.27, 6.21, 19.64], [3.51, 2.48, 19.64], [0.0, 0.0, 19.64], [0.0, 7.04, 19.64], [3.51, 5.38, 19.64], [0.0, 2.89, 19.64], [3.51, 9.53, 19.64], [1.47, 4.97, 21.11], [2.05, 7.45, 21.11], [4.98, 7.45, 21.11], [5.56, 4.97, 21.11], [0.0, 8.69, 21.4], [3.51, 3.73, 21.4], [0.0, 3.73, 21.4], [3.51, 8.69, 21.4], [5.56, 2.48, 21.69], [4.98, 0.0, 21.69], [2.05, 0.0, 21.69], [1.47, 2.48, 21.69], [5.22, 6.31, 23.1], [1.79, 6.32, 23.06], [5.29, 1.2, 23.09], [1.74, 1.19, 23.1], [7.02, 7.5, 23.22], [3.49, 5.01, 23.13], [3.52, 2.06, 23.14], [0.0, 0.46, 23.14], [3.51, 7.89, 23.2], [0.03, 4.59, 23.25], [4.97, 0.03, 24.63], [5.59, 2.5, 24.59], [1.44, 2.51, 24.59], [2.07, 0.02, 24.62], [3.52, 3.58, 24.72], [7.01, 8.65, 25.14], [3.52, 8.86, 25.18], [0.0, 3.67, 24.9], [2.03, 7.52, 25.37], [1.61, 4.91, 25.4], [5.39, 4.95, 25.26], [4.97, 7.53, 25.37], [1.75, 1.3, 26.56], [5.28, 1.29, 26.57], [1.71, 6.2, 26.62], [5.29, 6.14, 26.61], [3.55, 2.73, 26.62], [0.01, 0.08, 26.71], [7.0, 6.91, 26.84], [3.49, 5.99, 27.25], [0.01, 2.87, 26.72], [3.51, 9.79, 26.77], [1.36, 5.0, 28.35], [5.59, 4.84, 28.05], [3.56, 3.97, 28.4], [6.9, 3.67, 28.5], [5.28, 2.29, 28.7], [1.82, 2.35, 28.58], [1.54, 9.53, 40.26], [0.21, 8.57, 40.87], [5.77, 8.56, 40.06], [1.52, 7.6, 40.28], [2.51, 6.1, 40.0], [3.44, 8.6, 39.08], [6.96, 0.19, 39.87], [6.9, 7.06, 39.9], [3.49, 6.12, 38.54], [5.94, 7.73, 38.53], [1.04, 9.53, 38.48], [0.99, 7.7, 38.51], [5.95, 9.47, 38.54], [4.74, 6.97, 37.65], [2.26, 0.32, 37.57], [2.23, 6.98, 37.57], [4.75, 0.31, 37.67], [6.99, 8.62, 37.51], [0.01, 6.13, 36.52], [3.5, 7.82, 36.77], [3.52, 9.44, 36.76], [7.02, 8.62, 35.84], [2.34, 0.3, 35.8], [4.68, 6.99, 35.83], [4.7, 0.32, 35.83], [2.34, 6.99, 35.79], [1.18, 9.47, 34.92], [5.82, 7.76, 34.93], [5.83, 9.47, 34.94], [1.2, 7.77, 34.88], [3.52, 6.14, 34.92], [3.53, 8.65, 34.23], [7.01, 0.35, 33.98], [7.02, 6.92, 34.0], [3.5, 6.18, 33.28], [5.77, 7.75, 33.16], [1.24, 9.44, 33.13], [1.2, 7.74, 33.05], [5.74, 9.44, 33.18], [4.58, 6.99, 32.23], [2.44, 0.25, 32.24], [2.4, 6.95, 32.2], [4.54, 0.21, 32.22], [7.01, 8.64, 32.23], [6.95, 6.16, 31.66], [3.42, 7.6, 30.86], [3.44, 9.37, 30.86], [6.13, 8.79, 30.76], [2.09, 0.48, 30.62], [5.15, 7.44, 30.45], [5.01, 0.2, 30.5], [2.42, 6.01, 30.7], [1.54, 4.57, 40.26], [0.21, 3.6, 40.87], [5.77, 3.59, 40.06], [1.52, 2.63, 40.28], [2.51, 1.13, 40.0], [3.44, 3.63, 39.08], [6.96, 5.16, 39.87], [6.9, 2.1, 39.9], [3.49, 1.15, 38.54], [5.94, 2.76, 38.53], [1.04, 4.56, 38.48], [0.99, 2.73, 38.51], [5.95, 4.5, 38.54], [4.74, 2.0, 37.65], [2.26, 5.29, 37.57], [2.23, 2.01, 37.57], [4.75, 5.28, 37.67], [6.99, 3.66, 37.51], [0.01, 1.16, 36.52], [3.5, 2.85, 36.77], [3.52, 4.47, 36.76], [7.02, 3.65, 35.84], [2.34, 5.27, 35.8], [4.68, 2.02, 35.83], [4.7, 5.29, 35.83], [2.34, 2.02, 35.79], [1.19, 4.5, 34.92], [5.82, 2.79, 34.88], [5.83, 4.5, 34.91], [1.19, 2.79, 34.87], [3.52, 1.16, 34.89], [3.52, 3.66, 34.28], [7.02, 5.3, 33.95], [7.02, 1.97, 33.93], [3.52, 1.16, 33.21], [5.75, 2.78, 33.02], [1.3, 4.46, 33.14], [1.27, 2.77, 33.03], [5.74, 4.48, 33.1], [4.53, 2.02, 32.08], [2.52, 5.23, 32.3], [2.51, 2.02, 32.11], [4.5, 5.24, 32.27], [0.01, 3.7, 32.19], [6.98, 1.1, 31.64], [3.53, 2.77, 30.76], [3.51, 4.58, 30.96], [0.22, 3.92, 30.58], [1.25, 5.08, 29.78], [4.73, 1.74, 29.85], [4.39, 6.04, 30.6], [2.28, 1.86, 29.76]], "relaxed_positions_A": [[1.92, 7.41, 7.13], [5.1, 7.41, 7.13], [7.02, 8.84, 7.46], [3.51, 8.39, 7.43], [4.9, 9.9, 7.6], [2.13, 9.89, 7.6], [5.26, 6.29, 9.11], [1.76, 6.29, 9.11], [5.19, 1.1, 9.05], [1.84, 1.09, 9.05], [7.02, 7.7, 9.17], [3.51, 5.11, 9.07], [3.51, 1.99, 8.94], [0.0, 0.98, 8.57], [3.51, 7.9, 9.15], [7.02, 4.83, 8.95], [5.1, 9.93, 10.49], [5.56, 2.56, 10.38], [1.47, 2.56, 10.37], [1.92, 9.93, 10.5], [3.51, 3.63, 10.53], [0.0, 8.56, 11.08], [3.51, 8.68, 10.97], [7.03, 3.84, 10.51], [2.08, 7.5, 11.21], [1.42, 5.02, 11.14], [5.6, 5.02, 11.14], [4.95, 7.5, 11.21], [1.7, 1.4, 12.58], [5.33, 1.4, 12.58], [1.77, 6.14, 12.62], [5.27, 6.14, 12.62], [3.51, 2.57, 12.52], [7.02, 0.06, 12.65], [0.0, 7.04, 12.64], [3.51, 5.46, 12.65], [7.03, 2.93, 12.57], [3.51, 9.61, 12.56], [1.47, 4.97, 14.08], [2.05, 7.45, 14.08], [4.98, 7.45, 14.08], [5.56, 4.97, 14.08], [0.0, 8.69, 14.37], [3.51, 3.73, 14.37], [0.0, 3.73, 14.37], [3.51, 8.69, 14.37], [5.56, 2.48, 14.66], [4.98, 0.0, 14.66], [2.05, 0.0, 14.66], [1.47, 2.48, 14.66], [5.27, 6.21, 16.13], [1.76, 6.21, 16.13], [5.27, 1.24, 16.13], [1.76, 1.24, 16.13], [0.0, 7.45, 16.13], [3.51, 4.97, 16.13], [3.51, 2.08, 16.13], [0.0, 0.41, 16.13], [3.51, 7.86, 16.13], [0.0, 4.56, 16.13], [4.98, 0.0, 17.59], [5.56, 2.48, 17.59], [1.47, 2.48, 17.59], [2.05, 0.0, 17.59], [3.51, 3.73, 17.88], [0.0, 8.69, 17.88], [3.51, 8.69, 17.88], [0.0, 3.73, 17.88], [2.05, 7.45, 18.17], [1.47, 4.97, 18.17], [5.56, 4.97, 18.17], [4.98, 7.45, 18.17], [1.76, 1.24, 19.64], [5.27, 1.24, 19.64], [1.76, 6.21, 19.64], [5.27, 6.21, 19.64], [3.51, 2.48, 19.64], [0.0, 0.0, 19.64], [0.0, 7.04, 19.64], [3.51, 5.38, 19.64], [0.0, 2.89, 19.64], [3.51, 9.53, 19.64], [1.47, 4.97, 21.11], [2.05, 7.45, 21.11], [4.98, 7.45, 21.11], [5.56, 4.97, 21.11], [0.0, 8.69, 21.4], [3.51, 3.73, 21.4], [0.0, 3.73, 21.4], [3.51, 8.69, 21.4], [5.56, 2.48, 21.69], [4.98, 0.0, 21.69], [2.05, 0.0, 21.69], [1.47, 2.48, 21.69], [5.2, 6.33, 23.13], [1.78, 6.3, 23.04], [5.29, 1.2, 23.11], [1.74, 1.2, 23.11], [7.02, 7.51, 23.21], [3.49, 5.01, 23.09], [3.51, 2.08, 23.11], [-0.0, 0.46, 23.1], [3.5, 7.86, 23.18], [0.03, 4.64, 23.21], [4.96, 0.02, 24.6], [5.55, 2.51, 24.55], [1.45, 2.51, 24.57], [2.07, 0.01, 24.58], [3.51, 3.59, 24.69], [7.01, 8.58, 25.17], [3.52, 8.85, 25.18], [-0.02, 3.69, 24.87], [2.03, 7.53, 25.39], [1.63, 4.92, 25.31], [5.36, 4.97, 25.18], [4.99, 7.53, 25.35], [1.74, 1.32, 26.48], [5.27, 1.31, 26.51], [1.72, 6.16, 26.6], [5.3, 6.09, 26.6], [3.53, 2.74, 26.58], [0.0, 0.14, 26.59], [7.01, 6.9, 26.78], [3.5, 5.92, 27.21], [-0.07, 2.88, 26.62], [3.5, 9.83, 26.73], [1.39, 4.97, 28.33], [5.63, 4.8, 27.98], [3.67, 3.92, 28.37], [6.96, 3.56, 28.46], [5.25, 2.25, 28.62], [1.62, 2.35, 28.45], [1.65, 9.52, 40.27], [0.32, 8.56, 40.88], [5.88, 8.54, 40.07], [1.64, 7.58, 40.29], [2.62, 6.08, 40.01], [3.55, 8.58, 39.09], [7.07, 0.18, 39.88], [7.01, 7.05, 39.91], [3.6, 6.1, 38.55], [6.06, 7.71, 38.54], [1.15, 9.51, 38.49], [1.1, 7.69, 38.52], [6.06, 9.46, 38.55], [4.86, 6.96, 37.66], [2.37, 0.31, 37.58], [2.34, 6.97, 37.58], [4.86, 0.29, 37.68], [7.11, 8.61, 37.52], [0.12, 6.11, 36.53], [3.61, 7.81, 36.78], [3.63, 9.42, 36.77], [7.13, 8.6, 35.85], [2.45, 0.29, 35.81], [4.8, 6.98, 35.84], [4.81, 0.31, 35.84], [2.45, 6.98, 35.8], [1.3, 9.46, 34.9], [5.94, 7.74, 34.94], [5.94, 9.47, 34.95], [1.3, 7.74, 34.91], [3.63, 6.13, 34.92], [3.62, 8.62, 34.26], [7.12, 0.33, 33.96], [7.13, 6.9, 34.0], [3.6, 6.19, 33.26], [5.88, 7.73, 33.15], [1.36, 9.45, 33.07], [1.31, 7.74, 33.06], [5.82, 9.41, 33.17], [4.72, 6.96, 32.19], [2.54, 0.33, 32.19], [2.46, 6.91, 32.17], [4.67, 0.25, 32.23], [7.1, 8.64, 32.23], [7.04, 6.07, 31.64], [3.51, 7.66, 30.9], [3.53, 9.52, 30.87], [6.16, 8.75, 30.77], [2.44, 1.22, 30.73], [5.17, 7.4, 30.47], [5.11, 0.19, 30.49], [2.46, 5.93, 30.71], [1.65, 4.55, 40.27], [0.32, 3.59, 40.88], [5.88, 3.58, 40.07], [1.64, 2.62, 40.29], [2.62, 1.11, 40.01], [3.55, 3.61, 39.09], [7.07, 5.14, 39.88], [7.01, 2.08, 39.91], [3.6, 1.13, 38.55], [6.06, 2.74, 38.54], [1.15, 4.55, 38.49], [1.1, 2.72, 38.52], [6.06, 4.49, 38.55], [4.86, 1.99, 37.66], [2.37, 5.28, 37.58], [2.34, 2.0, 37.58], [4.86, 5.26, 37.68], [7.11, 3.64, 37.52], [0.12, 1.15, 36.53], [3.61, 2.84, 36.78], [3.63, 4.45, 36.77], [7.13, 3.64, 35.85], [2.45, 5.26, 35.81], [4.8, 2.01, 35.84], [4.81, 5.27, 35.84], [2.45, 2.01, 35.8], [1.3, 4.48, 34.93], [5.95, 2.77, 34.93], [5.94, 4.49, 34.93], [1.3, 2.76, 34.92], [3.63, 1.14, 34.93], [3.66, 3.62, 34.3], [7.13, 5.29, 33.97], [7.14, 1.95, 33.95], [3.64, 1.13, 33.27], [5.86, 2.78, 33.1], [1.4, 4.47, 33.16], [1.41, 2.79, 33.13], [5.85, 4.47, 33.11], [4.62, 2.04, 32.26], [2.63, 5.2, 32.29], [2.67, 2.05, 32.25], [4.58, 5.22, 32.29], [0.15, 3.64, 32.24], [7.04, 1.17, 31.63], [3.64, 2.71, 30.83], [3.61, 4.53, 30.93], [0.45, 3.64, 30.54], [1.36, 4.98, 29.74], [4.78, 1.75, 29.87], [4.51, 5.93, 30.55], [1.53, 2.33, 29.82]], "largest_force_eV_per_A": 0.064}, "notes_on_the_results": {"warnings": ["Lu₂Ti₂O₇'s bare levels, and so the dipole, are those of its partly filled plane, and may be far from a real surface's. So may the line-up, where the crystals hardly bond.", "The Fermi level has reached r²SCAN's own conduction band, whose carriers hold it back, so the barriers are less sure. The edges are read just behind the relaxed atoms.", "The joined cell has rearranged, moving an atom of B in ZrB₁₂ by 1.4 Å, and another search could end elsewhere.", "Alone, the slab of ZrB₁₂ has rearranged, moving an atom of B by 1.8 Å. Its bare levels are that slab's, and the work is measured against it."]}, "run_times": ["structure search with the learned potential PET-MAD and D3 (236 atoms): 1,090 s on 16 vCPUs (AMD EPYC).", "r²SCAN+rVV10 potentials and edges of a bulk crystal in our DFT code (22 atoms): 30 s on 16 vCPUs (AMD EPYC).", "HSE06 band edges of a bulk crystal in our DFT code (22 atoms): 35 s on 60 vCPUs (AMD EPYC).", "r²SCAN+rVV10 relaxation of a slab in our DFT code, 9 runs (132 to 236 atoms): 519 to 4,401 s each on 16 vCPUs (AMD EPYC, Intel Xeon).", "r²SCAN+rVV10 single point of a slab in our DFT code, 3 runs (236 atoms): 1,702 to 3,812 s each on 60 vCPUs (AMD EPYC, Intel Xeon).", "r²SCAN+rVV10 single point of a slab in our DFT code (132 atoms): 688 s on 16 vCPUs (AMD EPYC).", "r²SCAN+rVV10 relaxation of a slab in our DFT code, 3 runs (104 atoms): 43 to 132 s each on 16 vCPUs (AMD EPYC, Intel Xeon).", "r²SCAN+rVV10 single point of a slab in our DFT code, 3 runs (104 atoms): 47 to 73 s each on 16 vCPUs (AMD EPYC)."]}